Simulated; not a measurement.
{"series": "Selective deposition: Hf(NMe₂)₄ [tetrakis(dimethylamido)hafnium] on a layer of EtI [iodoethane] on each surface", "what_changes": "the surface", "about": "These values are gathered from the members' own records, and the series may have further members that aren't given here. A pair of members is compared in the methods that have both. The methods disagree on it if two put it in opposite orders, each by more than any stated margin, and it's otherwise too close to tell if one is within that margin. Signs are counted likewise. A percentage is null where the mean size is within the margin. Agreement between methods doesn't show that they're right.", "quantities": [{"quantity": "the whole precursor's adsorption energy on the full layer, in eV", "methods_and_checks": ["Plane-wave PAW DFT on slabs in the DFT code. Learned potentials proposed the structures, r²SCAN+rVV10 converged them, and any other method is a single point on those. Energies have no zero-point terms. Each member has the fastest of its searched reactions, by transition-state theory at 250 °C and 10 Pa, so the sort can change along the series. A product can fall back until its by-product leaves, or until a further step uses it up, which is assumed to take a second. An H atom that splits off an arriving molecule on a metal is assumed not to return. The layer is one packing in a small periodic cell, on an ideal slab, and a missing molecule repeats in every cell. A real layer has a range of gaps, and boundaries and dirt, and can spread aside to make room. A co-reactant can also change it, as by hydrolysing a silane's remaining ligands. So these numbers don't say whether a real film grows. No barrier in a layer has been checked against a measurement. Forty cases on layers were searched again, from another seed and with twice the effort. In r²SCAN+rVV10, 76 bound states moved by 0.06 eV on average (5% of the binding), and three were lower by 0.2 to 0.9 eV. 126 reactions' tops moved by 0.15 eV (13% of their mean distance from the gas's level): 12 were lower by 0.2 to 1.3 eV, and 14 higher by 0.2 to 1.0. So the fastest rate at 250 °C moved over a hundredfold on 17 of 75 faces. Both searches share their potentials and their rules for sites, and can miss the same path. These are calculated steps on ideal slabs, and no forecast of whether or where a film grows, even where the methods agree. A rule that we built on such steps called 22 of 50 published cases of selective deposition rightly (44%), where always saying “no selectivity” gets 25."], "members": [{"member": "amorphous HfO₂ with 6.7 OH per nm²", "r²SCAN+rVV10": -0.97, "rev-vdW-DF2": -0.64, "optB88-vdW": -1.02, "HSE06-D3(BJ)": -0.97, "ωB97M-V": -1.18}, {"member": "bare Cu(111)", "r²SCAN+rVV10": -0.75, "rev-vdW-DF2": -0.63, "optB88-vdW": -0.89}, {"member": "bare Ru(0001)", "r²SCAN+rVV10": -1.01, "rev-vdW-DF2": -0.81, "optB88-vdW": -1.08}, {"member": "bare W(110)", "r²SCAN+rVV10": -0.82, "rev-vdW-DF2": -0.67, "optB88-vdW": -0.95}], "agreement": {"margin": 0.1, "all methods": {"on_each_member's_sign": {"agree": 4, "disagree": 0}, "on_each_pair's_order": {"agree": 2, "disagree": 0, "too_close_to_tell": 4}}, "rev-vdW-DF2 against r²SCAN+rVV10": {"on_each_member's_sign": {"agree": 4, "disagree": 0}, "on_each_pair's_order": {"agree": 2, "disagree": 0, "too_close_to_tell": 4}, "mean_difference": 0.2, "mean_absolute_difference_as_percent_of_the_mean_size": 22.5, "mean_absolute_difference_in_changes_between_members_as_percent_of_their_mean_size": 73.1}, "optB88-vdW against r²SCAN+rVV10": {"on_each_member's_sign": {"agree": 4, "disagree": 0}, "on_each_pair's_order": {"agree": 3, "disagree": 0, "too_close_to_tell": 3}, "mean_difference": -0.0975, "mean_absolute_difference_as_percent_of_the_mean_size": 11.0, "mean_absolute_difference_in_changes_between_members_as_percent_of_their_mean_size": 35.5}}}, {"quantity": "the energy of the fastest reaction's top on the full layer, from the reactants, in eV", "methods_and_checks": ["Plane-wave PAW DFT on slabs in the DFT code. Learned potentials proposed the structures, r²SCAN+rVV10 converged them, and any other method is a single point on those. Energies have no zero-point terms. Each member has the fastest of its searched reactions, by transition-state theory at 250 °C and 10 Pa, so the sort can change along the series. A product can fall back until its by-product leaves, or until a further step uses it up, which is assumed to take a second. An H atom that splits off an arriving molecule on a metal is assumed not to return. The layer is one packing in a small periodic cell, on an ideal slab, and a missing molecule repeats in every cell. A real layer has a range of gaps, and boundaries and dirt, and can spread aside to make room. A co-reactant can also change it, as by hydrolysing a silane's remaining ligands. So these numbers don't say whether a real film grows. No barrier in a layer has been checked against a measurement. Forty cases on layers were searched again, from another seed and with twice the effort. In r²SCAN+rVV10, 76 bound states moved by 0.06 eV on average (5% of the binding), and three were lower by 0.2 to 0.9 eV. 126 reactions' tops moved by 0.15 eV (13% of their mean distance from the gas's level): 12 were lower by 0.2 to 1.3 eV, and 14 higher by 0.2 to 1.0. So the fastest rate at 250 °C moved over a hundredfold on 17 of 75 faces. Both searches share their potentials and their rules for sites, and can miss the same path. These are calculated steps on ideal slabs, and no forecast of whether or where a film grows, even where the methods agree. A rule that we built on such steps called 22 of 50 published cases of selective deposition rightly (44%), where always saying “no selectivity” gets 25."], "members": [{"member": "amorphous HfO₂ with 6.7 OH per nm²", "note": "O–H* + Hf(NMe₂)₄ → O–Hf(NMe₂)₃* + HNMe₂. Somewhere on its path other bonds changed too, or an inhibitor was pushed up.", "r²SCAN+rVV10": -1.67, "rev-vdW-DF2": -1.41, "optB88-vdW": -1.78, "HSE06-D3(BJ)": -1.69, "ωB97M-V": -1.83}, {"member": "bare Cu(111)", "note": "Hf(NMe₂)₄ → C₈H₂₃HfN₄* + H*, by C–H scission. Its product has a HfC₈H₂₃N₄ with no bond to the face or the layer. Whether that would stay wasn't calculated. Somewhere on its path inhibitors have moved across the face, with no barrier calculated for that.", "r²SCAN+rVV10": 0.12, "rev-vdW-DF2": 0.28, "optB88-vdW": 0.02}, {"member": "bare Ru(0001)", "note": "Hf(NMe₂)₄ → C₈H₂₃HfN₄* + H*, by C–H scission.", "r²SCAN+rVV10": -0.2, "rev-vdW-DF2": 0.02, "optB88-vdW": -0.22}, {"member": "bare W(110)", "note": "Hf(NMe₂)₄ → C₈H₂₃HfN₄* + H*, by C–H scission. Somewhere on its path inhibitors have moved across the face, with no barrier calculated for that.", "r²SCAN+rVV10": 0.5, "rev-vdW-DF2": 0.6, "optB88-vdW": 0.23}], "agreement": {"margin": 0.1, "all methods": {"on_each_member's_sign": {"agree": 2, "disagree": 0, "too_close_to_tell": 2}, "on_each_pair's_order": {"agree": 6, "disagree": 0}}, "rev-vdW-DF2 against r²SCAN+rVV10": {"on_each_member's_sign": {"agree": 3, "disagree": 0, "too_close_to_tell": 1}, "on_each_pair's_order": {"agree": 6, "disagree": 0}, "mean_difference": 0.185, "mean_absolute_difference_as_percent_of_the_mean_size": 29.7, "mean_absolute_difference_in_changes_between_members_as_percent_of_their_mean_size": 7.9}, "optB88-vdW against r²SCAN+rVV10": {"on_each_member's_sign": {"agree": 3, "disagree": 0, "too_close_to_tell": 1}, "on_each_pair's_order": {"agree": 6, "disagree": 0}, "mean_difference": -0.125, "mean_absolute_difference_as_percent_of_the_mean_size": 20.1, "mean_absolute_difference_in_changes_between_members_as_percent_of_their_mean_size": 11.1}}}, {"quantity": "the whole precursor's adsorption energy on the layer with one molecule missing, in eV", "methods_and_checks": ["Plane-wave PAW DFT on slabs in the DFT code. Learned potentials proposed the structures, r²SCAN+rVV10 converged them, and any other method is a single point on those. Energies have no zero-point terms. Each member has the fastest of its searched reactions, by transition-state theory at 250 °C and 10 Pa, so the sort can change along the series. A product can fall back until its by-product leaves, or until a further step uses it up, which is assumed to take a second. An H atom that splits off an arriving molecule on a metal is assumed not to return. The layer is one packing in a small periodic cell, on an ideal slab, and a missing molecule repeats in every cell. A real layer has a range of gaps, and boundaries and dirt, and can spread aside to make room. A co-reactant can also change it, as by hydrolysing a silane's remaining ligands. So these numbers don't say whether a real film grows. No barrier in a layer has been checked against a measurement. Forty cases on layers were searched again, from another seed and with twice the effort. In r²SCAN+rVV10, 76 bound states moved by 0.06 eV on average (5% of the binding), and three were lower by 0.2 to 0.9 eV. 126 reactions' tops moved by 0.15 eV (13% of their mean distance from the gas's level): 12 were lower by 0.2 to 1.3 eV, and 14 higher by 0.2 to 1.0. So the fastest rate at 250 °C moved over a hundredfold on 17 of 75 faces. Both searches share their potentials and their rules for sites, and can miss the same path. These are calculated steps on ideal slabs, and no forecast of whether or where a film grows, even where the methods agree. A rule that we built on such steps called 22 of 50 published cases of selective deposition rightly (44%), where always saying “no selectivity” gets 25."], "members": [{"member": "amorphous HfO₂ with 6.7 OH per nm²", "r²SCAN+rVV10": -1.57, "rev-vdW-DF2": -1.14, "optB88-vdW": -1.62, "HSE06-D3(BJ)": -1.73, "ωB97M-V": -1.74}, {"member": "bare Cu(111)", "r²SCAN+rVV10": -1.1, "rev-vdW-DF2": -0.91, "optB88-vdW": -1.22}, {"member": "bare Ru(0001)", "r²SCAN+rVV10": -1.28, "rev-vdW-DF2": -0.69, "optB88-vdW": -0.82}, {"member": "bare W(110)", "r²SCAN+rVV10": -1.06, "rev-vdW-DF2": -0.85, "optB88-vdW": -1.11}], "agreement": {"margin": 0.1, "all methods": {"on_each_member's_sign": {"agree": 4, "disagree": 0}, "on_each_pair's_order": {"agree": 3, "disagree": 2, "too_close_to_tell": 1}}, "rev-vdW-DF2 against r²SCAN+rVV10": {"on_each_member's_sign": {"agree": 4, "disagree": 0}, "on_each_pair's_order": {"agree": 3, "disagree": 2, "too_close_to_tell": 1}, "mean_difference": 0.355, "mean_absolute_difference_as_percent_of_the_mean_size": 28.3, "mean_absolute_difference_in_changes_between_members_as_percent_of_their_mean_size": 83.0}, "optB88-vdW against r²SCAN+rVV10": {"on_each_member's_sign": {"agree": 4, "disagree": 0}, "on_each_pair's_order": {"agree": 3, "disagree": 2, "too_close_to_tell": 1}, "mean_difference": 0.06, "mean_absolute_difference_as_percent_of_the_mean_size": 13.6, "mean_absolute_difference_in_changes_between_members_as_percent_of_their_mean_size": 101.8}}}, {"quantity": "the energy of the fastest reaction's top on the layer with one molecule missing, from the reactants, in eV", "methods_and_checks": ["Plane-wave PAW DFT on slabs in the DFT code. Learned potentials proposed the structures, r²SCAN+rVV10 converged them, and any other method is a single point on those. Energies have no zero-point terms. Each member has the fastest of its searched reactions, by transition-state theory at 250 °C and 10 Pa, so the sort can change along the series. A product can fall back until its by-product leaves, or until a further step uses it up, which is assumed to take a second. An H atom that splits off an arriving molecule on a metal is assumed not to return. The layer is one packing in a small periodic cell, on an ideal slab, and a missing molecule repeats in every cell. A real layer has a range of gaps, and boundaries and dirt, and can spread aside to make room. A co-reactant can also change it, as by hydrolysing a silane's remaining ligands. So these numbers don't say whether a real film grows. No barrier in a layer has been checked against a measurement. Forty cases on layers were searched again, from another seed and with twice the effort. In r²SCAN+rVV10, 76 bound states moved by 0.06 eV on average (5% of the binding), and three were lower by 0.2 to 0.9 eV. 126 reactions' tops moved by 0.15 eV (13% of their mean distance from the gas's level): 12 were lower by 0.2 to 1.3 eV, and 14 higher by 0.2 to 1.0. So the fastest rate at 250 °C moved over a hundredfold on 17 of 75 faces. Both searches share their potentials and their rules for sites, and can miss the same path. These are calculated steps on ideal slabs, and no forecast of whether or where a film grows, even where the methods agree. A rule that we built on such steps called 22 of 50 published cases of selective deposition rightly (44%), where always saying “no selectivity” gets 25."], "members": [{"member": "amorphous HfO₂ with 6.7 OH per nm²", "note": "O–H* + Hf(NMe₂)₄ → O–Hf(NMe₂)₃* + HNMe₂. Somewhere on its path other bonds changed too, or an inhibitor was pushed up.", "r²SCAN+rVV10": -1.09, "rev-vdW-DF2": -0.71, "optB88-vdW": -1.18, "HSE06-D3(BJ)": -1.24, "ωB97M-V": -1.25}, {"member": "bare Cu(111)", "note": "Hf(NMe₂)₄ → C₈H₂₃HfN₄* + H*, by C–H scission.", "r²SCAN+rVV10": -0.42, "rev-vdW-DF2": -0.19, "optB88-vdW": -0.45}, {"member": "bare Ru(0001)", "note": "Hf(NMe₂)₄ → C₈H₂₃HfN₄* + H*, by C–H scission. Somewhere on its path inhibitors have moved across the face, with no barrier calculated for that.", "r²SCAN+rVV10": -0.72, "rev-vdW-DF2": -0.43, "optB88-vdW": -0.57}, {"member": "bare W(110)", "note": "Hf(NMe₂)₄ → C₈H₂₃HfN₄* + H*, by C–H scission. Somewhere on its path inhibitors have moved across the face, with no barrier calculated for that.", "r²SCAN+rVV10": -0.31, "rev-vdW-DF2": 0.01, "optB88-vdW": -0.08}], "agreement": {"margin": 0.1, "all methods": {"on_each_member's_sign": {"agree": 3, "disagree": 0, "too_close_to_tell": 1}, "on_each_pair's_order": {"agree": 6, "disagree": 0}}, "rev-vdW-DF2 against r²SCAN+rVV10": {"on_each_member's_sign": {"agree": 3, "disagree": 0, "too_close_to_tell": 1}, "on_each_pair's_order": {"agree": 6, "disagree": 0}, "mean_difference": 0.305, "mean_absolute_difference_as_percent_of_the_mean_size": 48.0, "mean_absolute_difference_in_changes_between_members_as_percent_of_their_mean_size": 18.2}, "optB88-vdW against r²SCAN+rVV10": {"on_each_member's_sign": {"agree": 3, "disagree": 0, "too_close_to_tell": 1}, "on_each_pair's_order": {"agree": 6, "disagree": 0}, "mean_difference": 0.065, "mean_absolute_difference_as_percent_of_the_mean_size": 19.7, "mean_absolute_difference_in_changes_between_members_as_percent_of_their_mean_size": 43.2}}}]}